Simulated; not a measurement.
{"formula": "Y5AsTe5", "space_group": "C2/m", "property": "plasma frequency and Fermi velocity", "method": {"name": "r²SCAN+rVV10", "program": "The DFT code and BoltzTraP2 26.3.1", "known_error": "In our tests on 28 metals, its plasma frequencies missed the measured ones by 13% in the median and were mostly too high, most of all in the magnets Fe and FeSn, at 1.7 and 2.6 times the measured."}, "notes": ["BoltzTraP2 interpolated the bands from 168 irreducible k-points. The sums over the Fermi surface are at 300 K, without spin–orbit coupling. The plasma frequency is Drude's, unscreened. All electrons are taken to have one mean free path λ, which isn't calculated. Correlations that make electrons heavier are left out."], "values": {"plasma_frequency_eV": 3.23, "rms_fermi_velocity_1e5_m_per_s": 6.06, "resistivity_times_mean_free_path_1e-16_ohm_m2": 29.6, "lowest_plasma_frequency_eV": 2.81, "highest_plasma_frequency_eV": 3.61, "resistivity_times_mean_free_path_along_best_axis_1e-16_ohm_m2": 25.2, "resistivity_times_mean_free_path_along_worst_axis_1e-16_ohm_m2": 36.7}, "structure": {"cell": {"a": 13.554, "b": 6.076, "c": 8.534, "beta": 108.67}, "sites": [["Y", "2a", 0, 0, 0], ["Y", "4i", 0.3424, 0, 0.16], ["Y", "4i", 0.3438, 0, 0.6815], ["As", "2b", 0, 0.5, 0], ["Te", "2d", 0, 0.5, 0.5], ["Te", "4i", 0.1694, 0, 0.337], ["Te", "4i", 0.1635, 0, 0.824]], "relaxed_in": "r²SCAN+rVV10", "starting_structure": "a guess, made by putting other elements into a known structure and scaling its cell"}, "ground_state": {"method": "r²SCAN+rVV10", "program": "dft", "energy_above_hull_meV_per_atom": 17, "magnetic_order": "none"}, "notes_on_the_results": {"notes": ["The plasma frequency is 3.61 eV along b, 3.23 at 10° from the normal to the ab plane and 2.81 at 10° from a, with a root mean square of 3.23. On their own k-mesh, these sums have 0.33 states per eV and atom at the Fermi level.", "The resistivity times λ is 25.2 × 10⁻¹⁶ Ω m² along b, 29.2 at 3° from the normal to the ab plane and 36.7 at 3° from a, with a harmonic mean of 29.6."]}, "run_times": {"this_property": ["r²SCAN+rVV10 single point with band energies, 3 runs (11 atoms, 135 k-points): from 12 s (bands at 72 k-points) to 15 s (bands at 320 k-points) on 16 vCPUs (AMD EPYC), summing to 42 s.", "BoltzTraP2, band interpolation and Boltzmann transport, 2 runs (11 atoms, 5 bands): 3 s (72 irreducible k-points) and 4 s (168 irreducible k-points) on 4 vCPUs (AMD EPYC).", "Together these used 12 vCPU-minutes."]}}